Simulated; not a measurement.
{"property": "local vibrational modes of a defect", "host": "silicon", "formula": "Si", "defect": "S on a site of Si paired with an interstitial Cl", "symbol": "S_Si–Cl_i", "charge": "+1", "space_group_of_the_host": "Fd-3m", "series": ["Local modes of an interstitial Cl paired with another defect, in silicon", "Local modes of S_Si–Cl_i in silicon, by charge", "Local modes of S_Si–Cl_i(+1) across hosts"], "method": "Every value is calculated by DFT, and not measured, in the plane-wave PAW program VASP 6.6.1, and is in the meta-GGA r²SCAN unless it's under another method's name. The cell has 216 sites, on the lattice of r²SCAN in our DFT code, with one mean-value k-point, a cutoff of 500 eV and the PAW files Cl_GW, S_GW and Si. Its charge has a uniform background, and its forces no correction for that. Each run began with a rough one in PBEsol, from neutral atoms, whose mismatch in charge can set off a BRMIX warning there. The form and spin that it starts from were the lowest at this charge in HSE06, in a search of many sites, shapes and spins in our DFT code, on an earlier build, in which this charge is stable for some Fermi levels. That leaves out states whose carrier spreads into the host's bands. Such a search misses a lower form in about 4% of cases. r²SCAN relaxed that start, and moved each light atom (Cl#1 and S#2) by ±0.02 Å along three axes. The other force constants began as the perfect supercell's in r²SCAN, with guessed springs for new bonds. Those that a local mode needs were then calculated, by further moves along it, until at least 95% of it lay along calculated moves. That analysis is by our own code. To compare methods, r²SCAN, the screened hybrid HSE06 and the GGAs PBEsol and RPBE were each set to relax the defect in a cell of 64 sites with one k-point, and to move it there along the highest of those modes, up to three (only the highest of a degenerate set), allowing for a small change in their shape. All keep that one lattice. Each method's own would change its values. There is no dispersion term, spin–orbit coupling, temperature or zero-point expansion of the lattice.", "lab_check": "For modes of heavier atoms, r²SCAN passed a check against 45 measured lines in semiconductors, with none in an oxide. It found no mode for one. Its harmonic values of the rest were 2.0% off on average and 9% at worst, and its changes between defects in one host were 8% off, with the right sign in 269 of the 270 that were over 3%. HSE06 was about 2% off, and PBEsol and RPBE 3 to 4% too low. Over both H and heavier atoms, 45 isotope shifts were 4.6% off. Most of the measured lines were read in abstracts, reviews and tables, and no mode in a gap of the host's bands was among them.", "known_error": "In four defects in silicon, a 2×2×2 k-mesh changed the local modes in this cell by at most 1.3%. But it changed the two of H beside Pt by 6% and 25%, and H beside Ag didn't converge on it, so a defect with a deep level and a soft bond can be much further off. Harder PAW files at 950 eV changed 115 defects' modes by 0.5% on average and 7% at most. Moving every atom changed three defects' by at most 0.2%. A mode near a band's edge can count as local in one cell and not in another, and one can be missed if it's weakly localised, above all in a gap, or if it lies mostly on a displaced neighbour. Under 1,000 cm⁻¹ HSE06's values, which come from its forces, are now and then rough. ", "definitions": "A local mode here lies outside the perfect crystal's phonon bands (over 1% above their top, or in a gap and 2.5% clear of them), and has at least 30% of its kinetic energy on the light atoms and their neighbours. The defect's other atoms may have modes of their own, which are given apart, and only where they were calculated and lie over 2% above the bands. The point group is that of the atoms within about 3 Å of the defect, to 0.05 Å. Modes that it makes degenerate are given as one, at their mean, since the cell's shape and its k-points can split them, and can lower the point group too. Wavenumbers are harmonic unless they're called anharmonic, and are for each element's commonest isotope. Whether a mode shows in infrared absorption or Raman scattering isn't calculated. A light atom's force constants and own wavenumbers are with every other atom held, along its three principal axes, and aren't lines of a spectrum. Its quartiles are those of the wavenumbers among which its kinetic energy along that axis is shared once all atoms move. Inside the host's bands these are rough, since they rest mostly on the perfect crystal's force constants, and are no sharp lines. A small v is a vacancy.", "structure_in_r²SCAN": {"shape": "One Cl lies between the sites, with 1 Si at 2.05 Å and 1 S at 2.62 Å. One S lies between the sites, with 6 Si at 2.31 to 2.95 Å and 1 Cl at 2.62 Å. A 4-fold site of Si is empty, 1.12 Å from the Cl and 1.50 Å from the S. Those two atoms are 2.62 Å apart.", "point_group": "Cs", "atoms_Å": {"Cl#1": "0.000 0.000 0.000", "S#2": "1.556 -1.406 -1.566", "Si#3": "-1.144 1.259 1.136", "Si#4": "2.195 0.721 -2.203", "Si#5": "2.196 -2.062 0.575", "Si#6": "-0.585 -2.063 -2.205"}, "largest_force_left_eV/Å": 0.009}, "electrons_in_r²SCAN": {"net_spin_μB": 0, "least_gap_within_one_spin_at_the_k_point_eV": 0.99, "energies_of_other_net_spins_above_it_unrelaxed_with_64_sites_and_one_k_point_eV": {"2 μB": 1.14}}, "top_of_the_host's_phonon_bands_in_r²SCAN": "519 cm⁻¹, from the force constants of a perfect cell of 216 sites.", "local_modes": [{"r²SCAN_wavenumber_cm⁻¹": 574, "degeneracy": 1, "lies": "11% above the host's phonon bands", "motion": "It mainly stretches Si#3–Cl#1.", "shares_of_its_kinetic_energy": {"Cl#1": 0.54, "Si#3": 0.42, "S#2": 0.02}, "moves_for_a_longest_of_1": {"Cl#1": "0.57 -0.60 -0.57", "S#2": "-0.13 0.10 0.13", "Si#3": "-0.55 0.63 0.52"}, "changes_of_bonds_with_those_moves": {"Cl#1–Si#3": 1.98, "Cl#1–S#2": -1.21}, "direction_of_Cl#1's_move": "1° from a ⟨111⟩ direction", "isotopes_in_r²SCAN": [{"change": "³⁷Cl in place of ³⁵Cl at Cl#1", "wavenumber_cm⁻¹": 566, "shift_cm⁻¹": -8.4}, {"change": "³⁴S in place of ³²S at S#2", "wavenumber_cm⁻¹": 574, "shift_cm⁻¹": -0.4}, {"change": "³⁰Si in place of ²⁸Si at Si#3", "wavenumber_cm⁻¹": 566, "shift_cm⁻¹": -8.0}], "by_method_with_64_sites_and_one_k_point_cm⁻¹": {"r²SCAN": 569, "HSE06": 565, "PBEsol": 519, "RPBE": 531}, "methods'_range_as_%_of_their_mean": 9.2}], "light_atoms_in_r²SCAN": [{"atom": "Cl#1", "neighbours_Å": {"Si#3": 2.045}, "principal_axes": [{"axis": "-0.57 0.59 0.57", "force_constant_eV/Å²": 26.1, "own_wavenumber_cm⁻¹": 450, "quartiles_cm⁻¹": [200, 570, 570]}, {"axis": "-0.21 -0.78 0.59", "force_constant_eV/Å²": 0.6, "own_wavenumber_cm⁻¹": 68, "quartiles_cm⁻¹": [20, 20, 30]}, {"axis": "0.79 0.22 0.57", "force_constant_eV/Å²": 0.57, "own_wavenumber_cm⁻¹": 67, "quartiles_cm⁻¹": [30, 30, 30]}]}, {"atom": "S#2", "neighbours_Å": {"Si#4": 2.311, "Si#5": 2.329, "Si#6": 2.329, "Cl#1": 2.617}, "principal_axes": [{"axis": "-0.60 0.53 0.60", "force_constant_eV/Å²": 11.1, "own_wavenumber_cm⁻¹": 308, "quartiles_cm⁻¹": [240, 320, 340]}, {"axis": "-0.37 -0.85 0.38", "force_constant_eV/Å²": 7.93, "own_wavenumber_cm⁻¹": 260, "quartiles_cm⁻¹": [170, 280, 280]}, {"axis": "0.71 0.00 0.70", "force_constant_eV/Å²": 7.65, "own_wavenumber_cm⁻¹": 255, "quartiles_cm⁻¹": [170, 280, 280]}]}], "bonds_by_method_with_64_sites_and_one_k_point_Å": {"Cl#1–Si#3": {"r²SCAN": 2.051, "HSE06": 2.057, "PBEsol": 2.089, "RPBE": 2.083}, "mean from S#2 to Si#4, Si#5 and Si#6": {"r²SCAN": 2.323, "HSE06": 2.319, "PBEsol": 2.326, "RPBE": 2.334}}, "host_crystal": {"primitive_cell_Å": ["0.0000 2.7221 -2.7221", "-2.7221 -2.7221 0.0000", "0.0000 2.7221 2.7221"], "supercell_matrices": {"216 sites": [[-3, -6, -3], [-3, 0, 3], [-3, 0, -3]], "64 sites": [[-2, -4, -2], [-2, 0, 2], [-2, 0, -2]]}}, "run_times": ["r²SCAN relaxation, force constants and local modes, in VASP, in the main cell (217 atoms): 2,354 s on 32 vCPUs (AMD EPYC).", "r²SCAN relaxation and displacements, in VASP, in the small cell (65 atoms): 569 s on 16 vCPUs (AMD EPYC).", "HSE06 relaxation and displacements, in VASP, in the small cell (65 atoms): 653 s on 16 vCPUs (AMD EPYC).", "PBEsol relaxation and displacements, in VASP, in the small cell (65 atoms): 161 s on 16 vCPUs (AMD EPYC).", "RPBE relaxation and displacements, in VASP, in the small cell (65 atoms): 131 s on 16 vCPUs (AMD EPYC).", "r²SCAN single point at another spin, in VASP, in the small cell (65 atoms): 66 s on 16 vCPUs (AMD EPYC)."]}